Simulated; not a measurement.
{"property": "ideal tensile strength", "host": "VSi2", "host_structure": "C40", "load": "tension along [0 0 0 1]", "series": ["Ideal strengths of C40 VSi2", "The ideal strength of C40 crystals in tension along [0 0 0 1]"], "definition": "The crystal is stretched along [0 0 0 1], which is z, with its atoms and the other five stresses relaxed. The x axis is along [2 -1 -1 0]. The ideal strength is the first peak of the true stress against the engineering strain, along a path that keeps the cell's periodicity and the symmetry that the load leaves. It is an upper bound for a crystal with no defects, and real ones usually fail far below it.", "method": "r²SCAN, PBEsol and RPBE each relaxed the crystal and followed its own path, in VASP 6.6.1 (a patched build), in a cell of 9 atoms with 972 k-points and Methfessel–Paxton smearing of 0.2 eV. All values are from plane waves to 600 eV and the PAW datasets V_sv_GW and Si. Stresses were corrected for the basis's Pulay stress. An optimiser of ours relaxed whatever the load's symmetry leaves free, until what was left should change the stress by about 1% or 0.02 GPa, though a point, even the peak, can be some 6% high where the crystal is about to give way. The highest point was then nudged, within that symmetry, and relaxed again more tightly. A fall of under 2% or 0.12 GPa isn't counted as a peak. The peak is the highest calculated point, so its strain can be off by half a step, and its stress can be about 2% low. The runs had no spin. r²SCAN's path was tested near its highest stress, and further back if it was unstable there. The test took the phonons by finite displacements (Phonopy), at the 4 wavevectors of a supercell of 36 atoms with 125 k-points, and long waves in every direction from the elastic constants under that stress. It misses instabilities at other wavevectors, and any that has healed by that strain. Wavevectors are in the conventional cell's reciprocal vectors. A long wave's stiffness isn't given where a phonon at Γ is imaginary. There is no spin–orbit coupling, zero-point motion or temperature.", "known_errors": "On the cases calculated so far, the main method missed its check against published measurements, most of them taken from abstracts or at second hand: the limit in tension should be at least the strength of the best whiskers, nanowires and sheets, and was 2.4 times that at the median of 31 axes. But it was over 10% below in 5, mostly fcc metals along [1 1 0], whose measurements are themselves doubtful. Over all, the order was right in 84% of the pairs whose measurements differ by over 30%. In a sample of cases, a finer k-mesh with less smearing moved most peaks by under 1%, but several metals' by up to 7%. Where a curve pauses, the mesh can also decide whether that pause counts as the first peak, and so change the value severalfold. Single points in a second code, our DFT code, on the same structures gave most peak stresses within 2%, and all over 1 GPa within 6%. A metal's first slope is less certain than its peak. ", "doubts": ["Some of these results are doubtful; see the notes after them."], "peak_stress_GPa": {"r2SCAN": 37.8, "PBEsol": 37.8, "RPBE": 33.5}, "agreement": "The methods span 4.3 GPa, or 12% of their mean size.", "strain_at_the_peak_percent": {"r2SCAN": 20.0, "PBEsol": 20.0, "RPBE": 20.0}, "how_the_path_ends": {"r2SCAN, PBEsol and RPBE": "The stress passes through a smooth peak."}, "earlier_instability": "In r²SCAN no tested phonon or long wave is clearly unstable at a strain of 17.5%, where the stress is 99% of its highest.", "peak_stress_over_modulus_under_this_load_r2SCAN": 0.086, "unstrained_crystal": {"space_group": "P6_222 (180)", "conventional_cell_to_which_the_indices_refer": {"r2SCAN": {"a_ang": 4.531, "c_ang": 6.324, "gamma": 120.0}, "PBEsol": {"a_ang": 4.525, "c_ang": 6.324, "gamma": 120.0}, "RPBE": {"a_ang": 4.589, "c_ang": 6.397, "gamma": 120.0}}, "modulus_under_this_load_from_the_elastic_constants_r2SCAN_GPa": 438, "the_same_from_a_parabola_through_the_path's_first_three_points_r2SCAN_GPa": 435, "structure_r2SCAN": {"cell_ang": [[4.531, 0.0, 0.0], [-2.266, 3.924, 0.0], [0.0, 0.0, 6.324]], "atoms_ang": ["V 2.266 0.000 3.162", "V -1.133 1.962 1.054", "V 1.133 1.962 5.270", "Si 0.000 1.276 3.162", "Si 1.161 3.286 1.054", "Si -1.161 3.286 5.270", "Si 2.266 2.648 3.162", "Si 1.105 0.638 1.054", "Si 3.426 0.638 5.270"]}}, "path_r2SCAN": {"columns": ["strain_percent", "stress_GPa", "energy_meV_per_atom", "volume_change_percent", "strain_along_x_percent", "strain_along_y_percent", "the_Si–Si_bond_that_stretches_most_ang"], "rows": ["0.0 | 0.01 | 0.0 | 0.0 | 0.0 | 0.0 | 2.464", "1.0 | 4.22 | 1.7 | 0.6 | -0.2 | -0.2 | 2.481", "2.5 | 9.97 | 10.0 | 1.6 | -0.4 | -0.4 | 2.507", "5.0 | 18.1 | 37.3 | 3.3 | -0.8 | -0.8 | 2.552", "7.5 | 24.5 | 78.2 | 5.1 | -1.1 | -1.1 | 2.596", "10.0 | 29.6 | 129.7 | 6.9 | -1.4 | -1.4 | 2.641", "12.5 | 33.4 | 189.4 | 8.8 | -1.7 | -1.7 | 2.686", "15.0 | 36.0 | 254.8 | 10.7 | -1.9 | -1.9 | 2.732", "17.5 | 37.5 | 323.8 | 12.6 | -2.1 | -2.1 | 2.779", "20.0 | 37.8 | 394.0 | 14.3 | -2.4 | -2.4 | 2.825", "22.5 | 37.4 | 463.8 | 16.1 | -2.6 | -2.6 | 2.872", "25.0 | 36.3 | 531.7 | 17.8 | -2.9 | -2.9 | 2.919"]}, "tests_of_stability_r2SCAN": {"columns": ["strain_percent", "lowest_phonon"], "rows": ["17.5 | 0.51i THz at q = (0, 0.5, 0)"]}, "path_PBEsol_strain_percent_and_stress_GPa": "0.0 -0.02; 1.0 4.15; 2.5 9.85; 5.0 17.9; 7.5 24.3; 10.0 29.3; 12.5 33.1; 15.0 35.7; 17.5 37.2; 20.0 37.8; 22.5 37.7; 25.0 36.8", "path_RPBE_strain_percent_and_stress_GPa": "0.0 0.0; 1.0 3.76; 2.5 8.89; 5.0 16.1; 7.5 21.7; 10.0 26.2; 12.5 29.6; 15.0 31.8; 17.5 33.1; 20.0 33.5; 22.5 33.3; 25.0 32.5", "at_the_highest_stress_r2SCAN": {"space_group": "P6_222 (180)", "stresses_xx_yy_zz_yz_xz_xy_GPa_tension_positive": [-0.01, -0.01, 37.8, 0.0, 0.0, 0.0], "bonds_in_the_cell_with_their_lengths_unstrained_and_here_ang": ["6 Si–Si: 2.46 to 2.83", "12 V–Si: 2.49 to 2.84", "3 Si–Si: 2.55 to 2.52", "12 V–Si: 2.60 to 2.54", "6 V–Si: 2.65 to 2.57", "6 Si–Si: 2.65 to 2.57"], "structure": {"cell_ang": [[4.423, 0.0, 0.0], [-2.211, 3.83, 0.0], [0.0, 0.0, 7.589]], "atoms_ang": ["V 2.211 0.000 3.794", "V -1.106 1.915 1.265", "V 1.106 1.915 6.324", "Si 0.000 1.259 3.794", "Si 1.121 3.201 1.265", "Si -1.121 3.201 6.324", "Si 2.211 2.571 3.794", "Si 1.090 0.629 1.265", "Si 3.333 0.629 6.324"]}}, "notes_on_the_results": {"doubts": ["At the highest stress, r²SCAN has a state with moments of up to 0.81 μB that is 15.5 meV an atom lower. On the same structure its stress is about 35.6 GPa, against 37.8 without spin."]}, "run_times": ["r²SCAN relaxation of the crystal, in VASP (9 atoms): 629 s on 32 vCPUs (AMD EPYC).", "r²SCAN relaxations along the path, in VASP (9 atoms): 776 s on 32 vCPUs (AMD EPYC).", "r²SCAN single point at the peak, and a trial of moments, in VASP (9 atoms): 151 s on 32 vCPUs (Intel Xeon).", "r²SCAN phonons and stiffness of the unstrained crystal, in VASP (36 atoms): 6,319 s on 32 vCPUs (AMD EPYC).", "r²SCAN phonons and stiffness of the strained crystal, in VASP (36 atoms): 11,066 s on 32 vCPUs (AMD EPYC).", "PBEsol relaxation of the crystal, in VASP (9 atoms): 91 s on 32 vCPUs (AMD EPYC).", "PBEsol relaxations along the path, in VASP (9 atoms): 449 s on 32 vCPUs (AMD EPYC).", "RPBE relaxation of the crystal, in VASP (9 atoms): 88 s on 32 vCPUs (Intel Xeon).", "RPBE relaxations along the path, in VASP (9 atoms): 630 s on 32 vCPUs (Intel Xeon)."]}